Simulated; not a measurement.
{"subject": "Diffusion of B along the Σ3 (111)[1-10] symmetric tilt boundary of Mo (bcc)", "series": ["Solutes and the host's own atoms diffusing along the Σ3 (111)[1-10] symmetric tilt boundary of Mo (bcc), in which the moving element changes", "Diffusion of B along grain boundaries of Mo (bcc), in which the boundary changes", "Diffusion of B along the Σ3 (111)[1-10] symmetric tilt boundary of metals, in which the host changes"], "method": "Plane-wave PAW r²SCAN, at a cutoff of 450 eV, with no spin–orbit coupling, zero-point energy, tunnelling or entropy. The periodic cell has 120 sites and one defect, 8.9 Å from its images. Its size is fixed, as are the atoms at its second boundary, 13.9 Å away. The perfect crystal's cell has 128 sites, and meshes that are about as dense. A learned potential proposed the defect's forms and the hops between them, some of several atoms at once, within about 4.5 Å of the boundary. An optimiser of ours then relaxed on r²SCAN's forces the forms that might be lowest, and the forms and saddles of the lowest routes, aiming at 0.03 eV/Å, on 6 k-points and with a Gaussian smearing of 0.25 eV. Those runs had no spin. Hops in which atoms pass from site to site in a ring round the cell were left out. Each relaxed hop was traced from end to end, in steps that move no atom by more than about 1 Å, so a short one may have no points but its ends and its top. No frequencies were calculated. Each energy is a single point on 30 k-points, with a search for lower electronic states, extrapolated from a smearing of 0.15 eV. There the program solves a few k-points and interpolates to the rest, and the search's trials take a coarser mesh. The other methods are such single points on r²SCAN's deciding structures, on 30 k-points, scaled to their own volume of Mo: PBEsol (300 eV, lengths × 0.9932) and RPBE (300 eV, lengths × 1.008). Lengths, charges and moments are r²SCAN's. A route is a chain of hops that carries B on without end, at least partly along the named direction, and its migration barrier is its highest point over that defect's lowest form. Each activation energy counts from the lowest state in its own cell, so where the boundary binds the mover it can have a higher one than the crystal and still carry more. An activation energy adds the cost of forming that defect from the lowest state of B in the same cell, with the host's atoms taken from or given to the perfect crystal. B was made to travel only as an interstitial.", "known_errors": "In random cases without a gap, a second search, twice as hard and on another potential, changed the easiest direction's value by 0.03 eV on average (2% of the mean value), and by over 0.1 eV in 4 of 32, and the other direction's by 0.02 eV on average (1% of the mean value), and by over 0.1 eV in 3 of 32. In tests, mostly of metals' grain boundaries, a new search in a cell of about twice the area changed the easiest direction's value by 0.15 eV on average (8% of the mean value), and by over 0.1 eV in 7 of 12, and the other direction's by 0.13 eV on average (6% of the mean value), and by over 0.1 eV in 3 of 11. One ordered boundary or interface at 0 K isn't a real one, which is more disordered and has many routes.", "lab_check": "This sort missed its lab check, of activation energies in metals. Differences between guests in one metal were off by 0.41 eV, or 148% of their measured size. Differences between metals' self-diffusion were off by 0.50 eV, or 54% of their measured size. Most guests' measurements are of the triple product, which includes segregation, and were compared with the route's top over the guest in the perfect crystal. The median of three of our higher-energy boundaries stood for a polycrystal. Each was taken in its easiest direction, though a real polycrystal needs the harder ones too.", "clean_boundary": {"method": "r²SCAN", "crystal": "bcc", "sigma": 3, "disorientation_deg": 60.0, "energy_J_m2": 2.026, "excess_volume_A": 0.26, "work_of_separation_J_m2": 4.41, "roomiest_hole_radius_A": 2.1, "roomiest_hole_radius_in_the_bulk_A": 1.76, "repeat_in_coincidence_cells": 1, "found_by": "A search of 2,861 trials on interatomic potentials, ranked by the learned PET-MAD, varied the grains' slide, the boundary's number of atoms and its repeat, at the crystal's composition. r²SCAN relaxed the lowest candidates, and this is the lowest of those that ended soundly, or the simplest that ties with it. Another form lies within 3% of its energy."}, "in_the_perfect_crystal": [{"defect": "B on a site", "searched": {"PET-MAD": {"starts": 5, "forms": 1}, "r²SCAN": {"forms": 1}}, "forms": [{"form": "A", "B": {"neighbours_A": {"Mo": [2.45, 2.46, 2.46, 2.47, 2.63]}, "next_atom_beyond_those_A": 3.0, "Voronoi_volume_A3": 14.9, "from_the_nearest_Mo_site_A": 0.48, "Bader_charge_e": -0.77}, "over_the_lowest_form_eV": {"r²SCAN": 0.0}}], "lowest_form_over_the_lowest_state_of_B_here_eV": {"r²SCAN": 0.35, "PBEsol": 0.19, "RPBE": 0.39}}, {"defect": "B as an interstitial", "searched": {"PET-MAD": {"starts": 18, "forms": 2, "paths": 10}, "r²SCAN": {"forms": 1, "paths": 1}}, "forms": [{"form": "A", "B": {"neighbours_A": {"Mo": [1.98, 1.98, 2.2, 2.2, 2.21, 2.21]}, "next_atom_beyond_those_A": 3.53, "Voronoi_volume_A3": 9.6, "Bader_charge_e": -1.09}, "over_the_lowest_form_eV": {"r²SCAN": 0.0}}], "lowest_form_over_the_lowest_state_of_B_here_eV": {"r²SCAN": 0.0, "PBEsol": 0.0, "RPBE": 0.0}, "main_hops": [{"hop": 1, "between_forms": ["A", "A"], "atoms_that_move_A": [["B", 1.58]], "B_at_the_top": {"neighbours_A": {"Mo": [2.04, 2.04, 2.04, 2.04]}, "next_atom_beyond_those_A": 2.77, "Voronoi_volume_A3": 10.5, "Bader_charge_e": -0.88}, "top_over_its_two_ends_eV": {"r²SCAN": [1.28, 1.28]}, "top_over_the_lowest_form_eV": {"r²SCAN": 1.28}}], "lowest_route_in_any_direction": {"hops_in_a_repeat": 2, "repeat_A": 3.15, "highest_hop": 1, "migration_barrier_eV": {"r²SCAN": 1.28, "PBEsol": 1.24, "RPBE": 1.2}}}], "at_the_boundary": [{"defect": "B on a site", "searched": {"PET-MAD": {"starts": 25, "forms": 9}, "r²SCAN": {"forms": 2}}, "forms": [{"form": "A", "B": {"height_A": 1.44, "neighbours_A": {"Mo": [2.31, 2.32, 2.32, 2.57, 2.61, 2.67, 2.7, 2.71, 2.76]}, "next_atom_beyond_those_A": 3.14, "Voronoi_volume_A3": 13.0, "from_the_nearest_Mo_site_A": 0.39, "Bader_charge_e": -1.0}, "over_the_lowest_form_eV": {"r²SCAN": 0.0}}], "lowest_form_over_the_lowest_state_of_B_here_eV": {"r²SCAN": 0.71, "PBEsol": 0.67, "RPBE": 0.68}}, {"defect": "B as an interstitial", "searched": {"PET-MAD": {"starts": 121, "forms": 28, "paths": 60}, "r²SCAN": {"forms": 3, "paths": 3, "further_tops_looked_at": 10}}, "forms": [{"form": "A", "B": {"height_A": 0.01, "neighbours_A": {"Mo": [2.14, 2.14]}, "next_atom_beyond_those_A": 2.38, "Voronoi_volume_A3": 12.0, "Bader_charge_e": -0.87}, "over_the_lowest_form_eV": {"r²SCAN": 0.0}}, {"form": "B", "B": {"height_A": 0.02, "neighbours_A": {"Mo": [2.13, 2.15, 2.37, 2.37, 2.49, 2.58]}, "next_atom_beyond_those_A": 2.85, "Voronoi_volume_A3": 12.0, "Bader_charge_e": -0.87}, "over_the_lowest_form_eV": {"r²SCAN": 0.0}}, {"form": "C", "B": {"height_A": 0.01, "neighbours_A": {"Mo": [2.13, 2.16, 2.32, 2.32, 2.41, 2.48]}, "next_atom_beyond_those_A": 2.99, "Voronoi_volume_A3": 11.9, "Bader_charge_e": -0.89}, "over_the_lowest_form_eV": {"r²SCAN": 0.01}}], "lowest_form_over_the_lowest_state_of_B_here_eV": {"r²SCAN": 0.0, "PBEsol": 0.0, "RPBE": 0.0}, "main_hops": [{"hop": 1, "between_forms": ["B", "C"], "atoms_that_move_A": [["B", 0.7]], "B_at_the_top": {"height_A": 0.02, "neighbours_A": {"Mo": [2.13, 2.15, 2.37, 2.37, 2.49, 2.58]}, "next_atom_beyond_those_A": 2.85, "Voronoi_volume_A3": 12.0, "Bader_charge_e": -0.87}, "top": "Its higher end, as no barrier was found between the two.", "top_over_its_two_ends_eV": {"r²SCAN": [0.0, 0.0]}, "top_over_the_lowest_form_eV": {"r²SCAN": 0.0}}, {"hop": 2, "between_forms": ["B", "C"], "atoms_that_move_A": [["B", 4.21]], "B_at_the_top": {"height_A": 0.78, "neighbours_A": {"Mo": [2.05, 2.08, 2.2, 2.27, 2.5, 2.61]}, "next_atom_beyond_those_A": 3.04, "Voronoi_volume_A3": 12.4, "Bader_charge_e": -0.87}, "top_over_its_two_ends_eV": {"r²SCAN": [1.86, 1.86]}, "top_over_the_lowest_form_eV": {"r²SCAN": 1.87}}, {"hop": 3, "between_forms": ["A", "A"], "atoms_that_move_A": [["B", 4.46]], "B_at_the_top": {"height_A": 0.77, "neighbours_A": {"Mo": [2.05, 2.08, 2.2, 2.27, 2.49, 2.63]}, "next_atom_beyond_those_A": 3.02, "Voronoi_volume_A3": 12.4, "Bader_charge_e": -0.87}, "top_over_its_two_ends_eV": {"r²SCAN": [1.91, 1.91]}, "top_over_the_lowest_form_eV": {"r²SCAN": 1.91}}], "lowest_route_along_[1-10]": {"hops_in_a_repeat": 2, "repeat_A": {"[1-10]": 4.46, "[11-2]": 0.0}, "highest_hop": 2, "migration_barrier_eV": {"r²SCAN": 1.87, "PBEsol": 1.98, "RPBE": 1.75}}, "lowest_route_along_[11-2]": {"hops_in_a_repeat": 1, "repeat_A": {"[1-10]": 2.23, "[11-2]": 3.86}, "highest_hop": 3, "migration_barrier_eV": {"r²SCAN": 1.91, "PBEsol": 2.02, "RPBE": 1.79}}}], "result": {"in the perfect crystal": {"carried_in_r²SCAN_by": "B as an interstitial", "activation_energy_eV": {"r²SCAN": 1.28, "PBEsol": 1.24, "RPBE": 1.2}}, "along [1-10]": {"carried_in_r²SCAN_by": "B as an interstitial", "activation_energy_eV": {"r²SCAN": 1.87, "PBEsol": 1.98, "RPBE": 1.75}}, "along [11-2]": {"carried_in_r²SCAN_by": "B as an interstitial", "activation_energy_eV": {"r²SCAN": 1.91, "PBEsol": 2.02, "RPBE": 1.79}}, "segregation_energy_eV_negative_if_bound": {"r²SCAN": -2.84, "PBEsol": -2.79, "RPBE": -2.52}, "easiest_top_over_the_lowest_state_in_the_perfect_crystal_eV": {"r²SCAN": -0.97, "PBEsol": -0.81, "RPBE": -0.78}, "easiest_direction_less_the_perfect_crystal_eV": {"r²SCAN": 0.58, "PBEsol": 0.75, "RPBE": 0.54}, "agreement": "The methods agree on the sign. In r²SCAN, PBEsol and RPBE the activation energy is higher along the boundary. They span 0.21 eV, or 28% of the largest.", "with_the_segregation_energy_counted": {"about": "That difference plus the segregation energy is the change in the activation energy of the flux of B, while it's dilute and in equilibrium with the perfect crystal. A strongly bound one soon fills its sites, and then gains less.", "easiest_direction_less_the_perfect_crystal_eV": {"r²SCAN": -2.26, "PBEsol": -2.04, "RPBE": -1.98}, "agreement": "The methods agree on the sign. In r²SCAN, PBEsol and RPBE that flux has a lower activation energy along the boundary. They span 0.28 eV, or 12% of the largest."}, "log10_rates": {"about": "The common logarithm of (kT/h) exp(−E/kT), per second, with that activation energy as E. The prefactor is assumed, and entropies and correlation are left out, so it may be off by a few powers of ten.", "at_100_C": {"easiest direction": {"r²SCAN": -12.4, "PBEsol": -13.9, "RPBE": -10.7, "spread": 3.2}, "perfect crystal": {"r²SCAN": -4.4, "PBEsol": -3.9, "RPBE": -3.3, "spread": 1.1}}, "at_400_C": {"easiest direction": {"r²SCAN": -0.9, "PBEsol": -1.7, "RPBE": 0.0, "spread": 1.7}, "perfect crystal": {"r²SCAN": 3.6, "PBEsol": 3.9, "RPBE": 4.2, "spread": 0.6}}}}, "structures": {"of": "B as an interstitial, at the boundary, relaxed in r²SCAN", "cell_A": [[8.9117, 0.0, 0.0], [4.4559, 7.7178, 0.0], [0.0, 0.0, 27.8113]], "boundary_at_z_A": 13.91, "symbols": "Mo Mo Mo Mo Mo Mo Mo Mo Mo Mo Mo Mo Mo Mo Mo Mo Mo Mo Mo Mo Mo Mo Mo Mo Mo Mo Mo Mo Mo Mo Mo Mo Mo Mo Mo Mo Mo Mo Mo Mo Mo Mo Mo Mo Mo Mo Mo Mo Mo Mo Mo Mo Mo Mo Mo Mo Mo Mo Mo Mo Mo Mo Mo Mo Mo Mo Mo Mo Mo Mo Mo Mo Mo Mo Mo Mo Mo Mo Mo Mo Mo Mo Mo Mo Mo Mo Mo Mo Mo Mo Mo Mo Mo Mo Mo Mo Mo Mo Mo Mo Mo Mo Mo Mo Mo Mo Mo Mo Mo Mo Mo Mo Mo Mo Mo Mo Mo Mo Mo Mo B", "lowest_form_A": [[3.34, 1.93, 0.01], [1.06, 0.78, 1.22], [5.52, 3.34, 1.92], [5.62, 3.09, 25.91], [1.17, 0.51, 26.6], [5.57, 5.79, 0.01], [3.29, 4.64, 1.22], [7.74, 7.2, 1.92], [7.85, 6.95, 25.91], [3.4, 4.37, 26.6], [7.8, 1.93, 0.01], [5.51, 0.78, 1.22], [9.97, 3.34, 1.92], [10.08, 3.09, 25.91], [5.63, 0.51, 26.6], [10.03, 5.79, 0.01], [7.74, 4.64, 1.22], [12.2, 7.2, 1.92], [12.31, 6.95, 25.91], [7.85, 4.37, 26.6], [3.29, 2.06, 2.85], [1.06, 0.76, 3.78], [5.52, 3.34, 4.66], [3.29, 2.05, 5.57], [1.06, 0.76, 6.49], [5.52, 3.34, 7.39], [3.29, 2.04, 8.3], [1.07, 0.75, 9.22], [5.53, 3.33, 10.09], [3.28, 2.04, 11.03], [1.08, 0.74, 12.0], [5.54, 3.31, 12.69], [3.39, 1.92, 13.94], [5.6, 3.11, 15.14], [1.15, 0.56, 15.85], [3.36, 1.84, 16.82], [5.62, 3.13, 17.73], [1.16, 0.53, 18.61], [3.39, 1.82, 19.52], [5.62, 3.11, 20.43], [1.16, 0.53, 21.34], [3.39, 1.81, 22.26], [5.62, 3.09, 23.16], [1.16, 0.52, 24.04], [3.4, 1.8, 24.97], [5.51, 5.92, 2.85], [3.29, 4.62, 3.78], [7.74, 7.2, 4.66], [5.52, 5.91, 5.56], [3.29, 4.62, 6.49], [7.74, 7.18, 7.39], [5.52, 5.9, 8.31], [3.3, 4.61, 9.21], [7.74, 7.17, 10.09], [5.53, 5.89, 11.06], [3.3, 4.58, 11.98], [7.78, 7.16, 12.68], [5.57, 5.79, 13.91], [7.84, 7.0, 15.14], [3.38, 4.41, 15.84], [5.62, 5.69, 16.76], [7.83, 6.97, 17.73], [3.39, 4.4, 18.61], [5.62, 5.68, 19.51], [7.84, 6.96, 20.43], [3.39, 4.39, 21.34], [5.62, 5.66, 22.26], [7.85, 6.95, 23.16], [3.39, 4.38, 24.04], [5.62, 5.66, 24.97], [7.74, 2.06, 2.85], [5.52, 0.76, 3.78], [9.97, 3.34, 4.67], [7.75, 2.05, 5.57], [5.52, 0.76, 6.48], [9.98, 3.33, 7.4], [7.75, 2.04, 8.3], [5.52, 0.75, 9.16], [9.98, 3.31, 10.1], [7.77, 2.04, 11.02], [5.53, 0.74, 11.8], [9.98, 3.31, 12.69], [7.74, 1.89, 13.92], [10.06, 3.12, 15.13], [5.61, 0.55, 16.02], [7.86, 1.84, 16.8], [10.06, 3.12, 17.72], [5.62, 0.53, 18.67], [7.85, 1.82, 19.52], [10.07, 3.1, 20.43], [5.62, 0.53, 21.34], [7.85, 1.81, 22.26], [10.08, 3.09, 23.16], [5.62, 0.52, 24.04], [7.85, 1.8, 24.97], [9.97, 5.92, 2.85], [7.75, 4.62, 3.78], [12.2, 7.2, 4.66], [9.97, 5.9, 5.57], [7.75, 4.62, 6.49], [12.21, 7.18, 7.39], [9.98, 5.9, 8.3], [7.75, 4.61, 9.22], [12.22, 7.17, 10.09], [9.98, 5.86, 11.0], [7.76, 4.59, 11.98], [12.2, 7.16, 12.68], [10.04, 5.84, 13.88], [12.3, 6.99, 15.13], [7.84, 4.41, 15.82], [10.07, 5.67, 16.8], [12.31, 6.97, 17.73], [7.84, 4.4, 18.6], [10.07, 5.68, 19.52], [12.31, 6.96, 20.43], [7.85, 4.39, 21.34], [10.08, 5.66, 22.26], [12.31, 6.95, 23.16], [7.85, 4.38, 24.04], [10.08, 5.66, 24.97], [5.29, 0.49, 13.91]], "top_of_the_easiest_route_A": [[3.34, 1.93, 0.01], [1.06, 0.78, 1.22], [5.52, 3.34, 1.92], [5.62, 3.09, 25.91], [1.17, 0.51, 26.6], [5.57, 5.79, 0.01], [3.29, 4.64, 1.22], [7.74, 7.2, 1.92], [7.85, 6.95, 25.91], [3.4, 4.37, 26.6], [7.8, 1.93, 0.01], [5.51, 0.78, 1.22], [9.97, 3.34, 1.92], [10.08, 3.09, 25.91], [5.63, 0.51, 26.6], [10.03, 5.79, 0.01], [7.74, 4.64, 1.22], [12.2, 7.2, 1.92], [12.31, 6.95, 25.91], [7.85, 4.37, 26.6], [3.29, 2.08, 2.85], [1.07, 0.8, 3.78], [5.52, 3.39, 4.66], [3.3, 2.11, 5.57], [1.07, 0.84, 6.48], [5.53, 3.42, 7.4], [3.31, 2.15, 8.31], [1.08, 0.88, 9.2], [5.54, 3.44, 10.11], [3.36, 2.18, 11.06], [1.09, 0.92, 11.85], [5.55, 3.58, 12.75], [3.26, 1.87, 13.94], [5.59, 2.73, 15.14], [1.14, 0.44, 15.94], [3.36, 1.69, 16.81], [5.6, 2.96, 17.75], [1.15, 0.41, 18.62], [3.37, 1.72, 19.52], [5.61, 3.01, 20.43], [1.16, 0.45, 21.34], [3.38, 1.75, 22.25], [5.62, 3.04, 23.16], [1.16, 0.48, 24.04], [3.39, 1.78, 24.97], [5.52, 5.94, 2.85], [3.3, 4.66, 3.78], [7.76, 7.25, 4.66], [5.53, 5.97, 5.56], [3.3, 4.69, 6.48], [7.76, 7.28, 7.39], [5.53, 6.01, 8.3], [3.31, 4.72, 9.21], [7.79, 7.3, 10.07], [5.54, 6.05, 10.98], [3.31, 4.74, 11.97], [7.87, 7.3, 12.65], [5.58, 6.54, 13.67], [7.85, 6.86, 15.12], [3.36, 4.24, 15.85], [5.6, 5.52, 16.75], [7.83, 6.85, 17.73], [3.39, 4.28, 18.6], [5.61, 5.57, 19.53], [7.84, 6.87, 20.43], [3.38, 4.31, 21.34], [5.62, 5.6, 22.25], [7.84, 6.9, 23.16], [3.39, 4.35, 24.04], [5.62, 5.64, 24.97], [7.74, 2.08, 2.85], [5.52, 0.8, 3.78], [9.98, 3.39, 4.66], [7.75, 2.11, 5.57], [5.53, 0.84, 6.49], [9.99, 3.42, 7.39], [7.76, 2.14, 8.31], [5.54, 0.87, 9.21], [10.0, 3.45, 10.09], [7.73, 2.18, 11.05], [5.55, 0.91, 12.02], [10.0, 3.42, 12.69], [7.88, 1.86, 13.93], [10.05, 3.0, 15.13], [5.6, 0.32, 15.88], [7.83, 1.69, 16.8], [10.05, 3.02, 17.73], [5.6, 0.41, 18.62], [7.84, 1.72, 19.52], [10.06, 3.02, 20.42], [5.61, 0.45, 21.34], [7.84, 1.75, 22.25], [10.07, 3.04, 23.16], [5.62, 0.49, 24.04], [7.85, 1.78, 24.97], [9.97, 5.94, 2.85], [7.75, 4.66, 3.78], [12.2, 7.25, 4.66], [9.98, 5.97, 5.57], [7.75, 4.69, 6.48], [12.22, 7.28, 7.39], [9.99, 6.0, 8.29], [7.76, 4.72, 9.21], [12.2, 7.3, 10.08], [10.0, 6.0, 11.01], [7.78, 4.74, 11.96], [12.15, 7.3, 12.66], [10.03, 5.74, 13.91], [12.25, 6.83, 15.13], [7.81, 4.26, 15.81], [10.05, 5.53, 16.81], [12.29, 6.84, 17.73], [7.82, 4.28, 18.6], [10.06, 5.58, 19.52], [12.29, 6.87, 20.43], [7.84, 4.31, 21.34], [10.07, 5.6, 22.25], [12.3, 6.9, 23.16], [7.84, 4.35, 24.04], [10.08, 5.64, 24.97], [5.52, 4.76, 14.69]]}, "run_times": ["search for forms and paths on the learned potential PET-MAD, 10 runs (120 to 129 atoms): 2 to 409 s each on 8 vCPUs (AMD EPYC, Intel Xeon).", "search for forms and paths on the learned potential PET-MAD (121 atoms): 582 s on 16 vCPUs (AMD EPYC).", "r²SCAN relaxations of forms, paths and saddles in the DFT code, 12 runs (120 to 129 atoms): 441 to 2,861 s each on 8 vCPUs (AMD EPYC, Intel Xeon).", "r²SCAN single point, with a search for lower electronic states, in the DFT code, 9 runs (120 to 129 atoms): 31 to 61 s each on one H100.", "PBEsol stresses of the perfect crystal, for its lattice, in the DFT code (1 atoms): 5 s on 16 vCPUs (AMD EPYC).", "PBEsol single point, with a search for lower electronic states, in the DFT code, 8 runs (120 to 129 atoms): 19 to 34 s each on one H100.", "RPBE stresses of the perfect crystal, for its lattice, in the DFT code (1 atoms): 4 s on 16 vCPUs (AMD EPYC).", "RPBE single point, with a search for lower electronic states, in the DFT code, 8 runs (120 to 129 atoms): 15 to 36 s each on one H100.", "r²SCAN single point, with a search for lower electronic states, in the DFT code, 2 runs (120 to 128 atoms): 265 to 537 s each on 16 vCPUs (AMD EPYC).", "PBEsol single point, with a search for lower electronic states, in the DFT code, 2 runs (120 to 128 atoms): 143 to 201 s each on 16 vCPUs (AMD EPYC).", "RPBE single point, with a search for lower electronic states, in the DFT code, 2 runs (120 to 128 atoms): 108 to 193 s each on 16 vCPUs (AMD EPYC)."]}